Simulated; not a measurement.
{"material": "I4/mcm TlInSe₂(110) on Fm-3m K₂S(111)", "family": "junctions of semiconductors and insulators", "design": {"substrate": "K2S", "film": "TlInSe2", "fit": 1}, "method": "One abrupt interface between two stoichiometric slabs in vacuum, at 0 K, with the film strained to the substrate. Indices are on the axes of each space group's standard setting. Each crystal was relaxed beforehand in r²SCAN+rVV10 in VASP. The learned potential PET-MAD ranked its faces and endings, and with D3 chose the arrangement, and but for magnetic metals and some other magnets set the film's thinning and inner displacements and each slab's far face, which DFT holds as they are. r²SCAN+rVV10 in our DFT code (PAW, 480 eV, dipole correction) relaxed up to 6 Å on each side of the interface, and the same atoms of each slab alone, for up to three pairs of endings. The values are those of the pair with the highest work of separation less the cost of its two cuts, which is the potential's less what the bare slabs gain in DFT. Band edges are those of the unstrained bulk crystals in HSE06, plus any spin–orbit shift, lined up by the atoms' potentials in each slab's middle, and followed to the interface along any field there. The spin–orbit shifts of TlInSe₂ are HSE06's own, on that build. They're how far the whole zone's edges move, against the mean potential, when the coupling is turned on.", "check_against_measurements": {"summary": "The valence offsets were compared with published measurements on 103 pairs, whatever face was measured, and the conduction offsets on 40, many of them derived from measured gaps. They were 0.91 and 0.93 eV off (root mean square). Half of the valence offsets were within 0.38 eV, but 19 missed by over 1 eV, and the worst by 3.9 eV. Sorted afterwards, those with a face that is said to be made neutral by a partly filled plane, or with a warning of a field, did no better than predicting no change, and those with a gap of over 6 eV were about 1.2 eV off. The work and the dipole are unchecked. About a fifth of the library was added after this comparison: most of its magnets, ordered alloys and semimetals, every crystal of over 24 atoms, and those with Pr, Nd or a noble gas.", "properties": {"valence offset": {"bar": "missed, with a mean error in a change of 0.92 eV, against a bar of 0.35 and 1.76 for predicting no change", "least_change_taken_as_resolved": "0.95 eV"}, "conduction offset": {"bar": "missed, with a mean error in a change of 0.70 eV, against a bar of 0.35 and 1.42 for predicting no change", "least_change_taken_as_resolved": "0.95 eV"}}}, "known_limit": "Our DFT code often warns that a k-mesh, which is shifted off Γ, lacks the crystal's symmetry. For 107 bulk crystals with that warning, the HSE06 gaps were within 0.1 eV of VASP's. Its effect on the slabs is untested.", "warnings": ["Nothing tests how far the two crystals would react in time, or whether this interface could be grown. Other faces, endings or oxygen contents can give very different values."], "caution": "Some of these results are doubtful; see the notes after them.", "substrate": {"formula": "K2S", "space_group": "Fm-3m", "lattice_lengths_A": [7.365, 7.365, 7.365], "face": "(111)", "cells_in_the_ending": 1, "outer_planes_before_relaxing": "K, S at 1.1 Å, K at 2.1 Å", "on_the_relaxed_bare_face": "each element's outermost atom lies at a depth of 0.0 Å for K and 1.0 Å for S", "hse06_gap_eV": 3.36, "r2scan_rvv10_gap_without_spin_orbit_coupling_eV": 2.68, "spin_orbit_coupling_included": false, "bare_ionisation_energy_eV": 3.84, "bare_electron_affinity_eV": 0.48}, "film": {"formula": "TlInSe2", "space_group": "I4/mcm", "lattice_lengths_A": [8.07, 8.07, 6.866], "face": "(110)", "cells_in_the_ending": 1, "outer_planes_before_relaxing": "Tl, Se at 0.9 Å, In₂Se₂ at 2.9 Å (the cut goes through a plane of Tl₂, and leaves it partly filled, with Tl)", "on_the_relaxed_bare_face": "each element's outermost atom lies at a depth of 0.0 Å for Tl, 0.5 Å for Se and 2.4 Å for In", "note": "The lattice lengths are the unstrained crystal's, and the bare levels the strained film's.", "hse06_gap_eV": 0.9, "r2scan_rvv10_gap_without_spin_orbit_coupling_eV": 0.93, "spin_orbit_coupling_included": true, "bare_ionisation_energy_eV": 4.6, "bare_electron_affinity_eV": 3.71}, "fit": "4 cells of TlInSe₂(110) on 7 of K₂S(111), with [1-11] along [2-31], in 164.4 Å² and 233 atoms; the film is strained by +4.6% and +0.3% in the plane and −1.8% along its normal", "values": {"valence_offset_eV": 0.74, "conduction_offset_eV": -1.72, "work_of_separation_J_per_m2": 0.34, "shortest_distance_across_A": 2.68, "interface_dipole_eV": 1.51, "alignment": "straddling (type I), with the lower conduction edge in TlInSe₂ and the higher valence edge in TlInSe₂"}, "standard_errors": {}, "definitions": {"valence_offset_eV": "The film's valence edge less the substrate's.", "conduction_offset_eV": "The film's conduction edge less the substrate's.", "work_of_separation_J_per_m2": "The energy to part the interface into two relaxed slabs, with the film still strained.", "shortest_distance_across_A": "The shortest distance between an atom of the substrate and one of the film.", "interface_dipole_eV": "How far joining raises the film's levels against the substrate's, from where a common vacuum level puts them."}, "search": ["the learned potential PET-MAD, with D3's dispersion, relaxed 32 placings, and has a work of separation of 0.39 J/m² for this one", "K₂S ends, before relaxing and in one cell of its face, in K, S at 1.1 Å, K at 2.1 Å", "TlInSe₂ ends, before relaxing and in one cell of its face, in Tl, Se at 0.9 Å, In₂Se₂ at 2.9 Å (the cut goes through a plane of Tl₂, and leaves it partly filled, with Tl)"], "other_endings": [], "bonding": "shortest distance across 2.68 Å (Tl–S, the film's atom first); contacts within 1.17 times their covalent radii and 0.7 Å of both atoms' shortest: Tl–S 1.8 per nm² at 2.68–2.78 Å, Se–K 5.5 per nm² at 3.10–3.53 Å, Tl–K 3.0 per nm² at 3.34–3.58 Å, In–K 0.6 per nm² at 3.90 Å", "structure": {"cell_A": [[-2.604, 13.531, 0.0], [-10.416, -9.021, 0.0], [0.0, 0.0, 56.0]], "symbols": "K S K K S K K S K K S K K S K K S K K S K K S K K S K K S K K S K K S K K S K K S K K S K K S K K S K K S K K S K K S K K S K K S K K S K K S K K S K K S K K S K K S K K S K K S K K S K K S K K S K K S K K S K Tl Se In In Se Se Se Tl Tl Se In In Se Se Se Tl Tl Se In In Se Se Se Tl Tl Se In In Se Se Se Tl Tl Se In In Se Se Se Tl Tl Se In In Se Se Se Tl Tl Se In In Se Se Se Tl Tl Se In In Se Se Se Tl Tl Se In In Se Se Se Tl Tl Se In In Se Se Se Tl Tl Se In In Se Se Se Tl Tl Se In In Se Se Se Tl Tl Se In In Se Se Se Tl Tl Se In In Se Se Se Tl Tl Se In In Se Se Se Tl Tl Se In In Se Se Se Tl", "substrate_atoms": 105, "positions_from_the_learned_potential_A": [[-5.2, -3.0, 6.7], [-7.81, -1.5, 7.75], [-10.41, 0.01, 8.83], [-7.82, -1.51, 10.95], [-10.42, -0.0, 11.99], [-5.21, -3.01, 13.06], [-10.42, -0.0, 15.18], [-5.21, -3.01, 16.25], [-7.81, -1.5, 17.31], [-5.21, -3.01, 19.44], [-7.81, -1.5, 20.5], [-10.38, -0.08, 21.58], [-7.52, -1.61, 23.83], [-7.86, -4.71, 24.78], [-3.51, -1.88, 26.96], [-7.81, 1.51, 6.7], [-10.41, 3.01, 7.75], [-13.01, 4.52, 8.83], [-10.42, 3.01, 10.95], [-13.02, 4.51, 11.99], [-7.81, 1.5, 13.06], [-13.02, 4.51, 15.18], [-7.81, 1.5, 16.25], [-10.42, 3.01, 17.31], [-7.81, 1.5, 19.44], [-10.42, 3.01, 20.5], [-12.99, 4.52, 21.5], [-10.33, 2.89, 23.63], [-10.36, -0.21, 24.72], [-7.94, 1.16, 26.03], [-2.6, 1.51, 6.7], [-5.2, 3.01, 7.75], [-7.8, 4.52, 8.83], [-5.21, 3.01, 10.95], [-7.81, 4.51, 11.99], [-2.6, 1.5, 13.06], [-7.81, 4.51, 15.18], [-2.6, 1.5, 16.25], [-5.21, 3.01, 17.31], [-2.6, 1.5, 19.44], [-5.21, 3.01, 20.5], [-7.82, 4.56, 21.55], [-5.27, 3.1, 23.64], [-5.09, 0.2, 24.69], [-3.59, 2.35, 26.65], [-5.2, 6.02, 6.7], [-7.81, 7.52, 7.75], [-7.8, -4.5, 8.83], [-7.82, 7.52, 10.95], [-7.81, -4.51, 11.99], [-5.21, 6.01, 13.06], [-7.81, -4.51, 15.18], [-5.21, 6.01, 16.25], [-7.81, 7.52, 17.31], [-5.21, 6.01, 19.44], [-7.81, 7.52, 20.5], [-7.8, -4.57, 21.62], [-7.62, 7.51, 24.02], [-8.0, 4.41, 24.7], [-4.35, 6.67, 26.68], [-10.41, 6.02, 6.7], [-10.41, -6.01, 7.75], [-2.59, 4.52, 8.83], [-10.42, -6.02, 10.95], [-2.6, 4.51, 11.99], [-10.42, 6.01, 13.06], [-2.6, 4.51, 15.18], [-10.42, 6.01, 16.25], [-10.42, -6.01, 17.31], [-10.42, 6.01, 19.44], [-10.42, -6.01, 20.5], [-2.62, 4.51, 21.54], [-10.67, -6.12, 23.78], [-12.84, 4.49, 24.61], [-10.35, 5.96, 26.17], [-10.41, -3.0, 6.7], [-2.6, 7.52, 7.75], [-5.2, 9.03, 8.83], [-2.61, 7.52, 10.95], [-5.21, 9.02, 11.99], [-10.42, -3.01, 13.06], [-5.21, 9.02, 15.18], [-10.42, -3.01, 16.25], [-2.6, 7.52, 17.31], [-10.42, -3.01, 19.44], [-2.6, 7.52, 20.5], [-5.25, 9.06, 21.63], [-2.72, 7.48, 23.61], [-2.79, 4.63, 24.64], [-10.44, -3.24, 25.67], [-2.6, 10.53, 6.7], [-2.6, -1.5, 7.75], [-5.2, 0.01, 8.83], [-2.61, -1.51, 10.95], [-5.21, -0.0, 11.99], [-2.6, 10.52, 13.06], [-5.21, -0.0, 15.18], [-2.6, 10.52, 16.25], [-2.6, -1.5, 17.31], [-2.6, 10.52, 19.44], [-2.6, -1.5, 20.5], [-5.22, 0.05, 21.57], [-2.67, -1.32, 23.64], [-5.15, 9.2, 24.8], [-2.49, 10.53, 25.13], [-4.33, 5.48, 49.3], [-3.64, 2.14, 48.86], [-5.0, 1.1, 46.9], [-8.82, 5.45, 46.9], [-6.3, -5.44, 46.87], [-6.22, 5.21, 46.86], [-3.66, 2.15, 44.91], [-6.9, 3.28, 44.05], [-4.3, 5.53, 44.06], [-7.56, 6.66, 43.22], [-8.86, 5.54, 41.25], [-4.94, 1.02, 41.26], [-4.96, 3.66, 41.26], [-2.33, 0.65, 41.25], [-7.55, 6.67, 39.29], [-4.3, 5.54, 38.45], [-6.9, 3.28, 38.46], [-3.65, 2.15, 37.62], [-4.96, 1.03, 35.65], [-2.34, 3.28, 35.66], [-6.27, -5.36, 35.65], [-6.24, 5.16, 35.65], [-3.65, 2.16, 33.68], [-6.9, 3.28, 32.85], [-4.3, 5.53, 32.85], [-7.61, 6.62, 31.93], [-8.88, 5.55, 29.93], [-5.04, 1.03, 30.21], [-4.94, 3.65, 30.12], [-2.45, 0.62, 30.11], [-7.6, 6.85, 27.96], [-6.72, 4.11, 27.07], [-3.02, -1.29, 49.3], [-4.95, 8.9, 48.86], [-6.3, 7.86, 46.9], [-7.52, -1.32, 46.9], [-7.6, 1.33, 46.87], [-4.91, -1.55, 46.86], [-4.96, 8.91, 44.91], [-5.6, -3.48, 44.05], [-2.99, -1.23, 44.06], [-6.25, -0.11, 43.22], [-7.56, -1.23, 41.25], [-6.24, 7.79, 41.26], [-3.66, -3.11, 41.26], [-3.63, 7.41, 41.25], [-6.25, -0.1, 39.29], [-3.0, -1.23, 38.45], [-5.6, -3.49, 38.46], [-4.95, 8.92, 37.62], [-6.26, 7.79, 35.65], [-3.64, 10.04, 35.66], [-7.57, 1.4, 35.65], [-4.94, -1.61, 35.65], [-4.95, 8.92, 33.68], [-5.6, -3.48, 32.85], [-2.99, -1.23, 32.85], [-6.33, -0.16, 32.14], [-7.48, -1.33, 30.09], [-6.3, 7.86, 30.05], [-3.7, -3.07, 30.05], [-3.72, 7.45, 29.96], [-6.13, -0.22, 28.21], [-6.29, -3.83, 26.85], [-9.53, 0.97, 49.3], [-8.85, -2.37, 48.86], [-10.21, -3.41, 46.9], [-3.61, 9.96, 46.9], [-1.09, -0.93, 46.87], [-11.42, 0.7, 46.86], [-8.87, -2.36, 44.91], [-1.7, 7.79, 44.05], [-9.5, 1.02, 44.06], [-2.35, 11.17, 43.22], [-3.66, 10.05, 41.25], [-10.15, -3.49, 41.26], [-10.17, -0.85, 41.26], [-7.54, -3.86, 41.25], [-2.35, 11.18, 39.29], [-9.51, 1.03, 38.45], [-1.69, 7.79, 38.46], [-8.86, -2.36, 37.62], [-10.17, -3.48, 35.65], [-7.55, -1.23, 35.66], [-1.06, -0.85, 35.65], [-11.45, 0.65, 35.65], [-8.86, -2.36, 33.68], [-1.7, 7.79, 32.85], [-9.5, 1.02, 32.85], [-2.25, 11.22, 32.01], [-3.73, 10.07, 30.21], [-10.16, -3.57, 30.06], [-10.1, -0.92, 30.03], [-7.59, -3.94, 29.93], [-2.46, 11.17, 28.16], [-11.73, -0.7, 27.53], [-8.23, -5.8, 49.3], [-10.15, 4.39, 48.86], [-11.51, 3.35, 46.9], [-2.31, 3.19, 46.9], [-2.39, 5.84, 46.87], [-10.12, -6.06, 46.86], [-10.17, 4.4, 44.91], [-0.39, 1.03, 44.05], [-8.2, -5.74, 44.06], [-1.04, 4.4, 43.22], [-2.35, 3.28, 41.25], [-11.45, 3.28, 41.26], [-8.87, -7.62, 41.26], [-8.84, 2.9, 41.25], [-1.04, 4.41, 39.29], [-8.21, -5.74, 38.45], [-0.39, 1.02, 38.46], [-10.16, 4.4, 37.62], [-11.47, 3.28, 35.65], [-8.85, 5.53, 35.66], [-2.36, 5.91, 35.65], [-10.14, -6.12, 35.65], [-10.16, 4.41, 33.68], [-0.39, 1.03, 32.85], [-8.2, -5.74, 32.85], [-1.01, 4.43, 32.11], [-2.37, 3.24, 30.24], [-11.36, 3.25, 30.0], [-11.46, 5.86, 29.73], [-8.78, 2.95, 29.68], [-1.15, 4.31, 28.19], [-0.58, 0.59, 27.26]], "relaxed_positions_A": [[-5.2, -3.0, 6.7], [-7.81, -1.5, 7.75], [-10.41, 0.01, 8.83], [-7.82, -1.51, 10.95], [-10.42, 0.0, 11.99], [-5.21, -3.01, 13.06], [-10.42, 0.0, 15.18], [-5.21, -3.01, 16.25], [-7.81, -1.5, 17.31], [-5.21, -3.01, 19.44], [-7.81, -1.5, 20.5], [-10.37, -0.08, 21.56], [-7.51, -1.62, 23.79], [-7.86, -4.71, 24.78], [-3.51, -1.89, 26.94], [-7.81, 1.51, 6.7], [-10.41, 3.01, 7.75], [-13.01, 4.52, 8.83], [-10.42, 3.01, 10.95], [-13.02, 4.51, 11.99], [-7.81, 1.5, 13.06], [-13.02, 4.51, 15.18], [-7.81, 1.5, 16.25], [-10.42, 3.01, 17.31], [-7.81, 1.5, 19.44], [-10.42, 3.01, 20.5], [-12.99, 4.52, 21.48], [-10.33, 2.9, 23.62], [-10.38, -0.21, 24.77], [-7.93, 1.17, 26.01], [-2.6, 1.51, 6.7], [-5.2, 3.01, 7.75], [-7.8, 4.52, 8.83], [-5.21, 3.01, 10.95], [-7.81, 4.51, 11.99], [-2.6, 1.5, 13.06], [-7.81, 4.51, 15.18], [-2.6, 1.5, 16.25], [-5.21, 3.01, 17.31], [-2.6, 1.5, 19.44], [-5.21, 3.01, 20.5], [-7.82, 4.55, 21.53], [-5.27, 3.11, 23.63], [-5.1, 0.2, 24.73], [-3.61, 2.32, 26.65], [-5.2, 6.02, 6.7], [-7.81, 7.52, 7.75], [-7.8, -4.5, 8.83], [-7.82, 7.52, 10.95], [-7.81, -4.51, 11.99], [-5.21, 6.01, 13.06], [-7.81, -4.51, 15.18], [-5.21, 6.01, 16.25], [-7.81, 7.52, 17.31], [-5.21, 6.01, 19.44], [-7.81, 7.52, 20.5], [-7.81, -4.58, 21.59], [-7.63, 7.51, 23.96], [-7.99, 4.41, 24.72], [-4.37, 6.67, 26.66], [-10.41, 6.02, 6.7], [-10.41, -6.01, 7.75], [-2.59, 4.52, 8.83], [-10.42, -6.02, 10.95], [-2.6, 4.51, 11.99], [-10.42, 6.01, 13.06], [-2.6, 4.51, 15.18], [-10.42, 6.01, 16.25], [-10.42, -6.01, 17.31], [-10.42, 6.01, 19.44], [-10.42, -6.01, 20.5], [-2.63, 4.51, 21.52], [-10.67, -6.11, 23.74], [-12.85, 4.5, 24.64], [-10.33, 5.98, 26.15], [-10.41, -3.0, 6.7], [-2.6, 7.52, 7.75], [-5.2, 9.03, 8.83], [-2.61, 7.52, 10.95], [-5.21, 9.02, 11.99], [-10.42, -3.01, 13.06], [-5.21, 9.02, 15.18], [-10.42, -3.01, 16.25], [-2.6, 7.52, 17.31], [-10.42, -3.01, 19.44], [-2.6, 7.52, 20.5], [-5.26, 9.06, 21.6], [-2.73, 7.47, 23.6], [-2.8, 4.63, 24.67], [-10.44, -3.26, 25.65], [-2.6, 10.53, 6.7], [-2.6, -1.5, 7.75], [-5.2, 0.01, 8.83], [-2.61, -1.51, 10.95], [-5.21, 0.0, 11.99], [-2.6, 10.52, 13.06], [-5.21, 0.0, 15.18], [-2.6, 10.52, 16.25], [-2.6, -1.5, 17.31], [-2.6, 10.52, 19.44], [-2.6, -1.5, 20.5], [-5.22, 0.05, 21.55], [-2.69, -1.3, 23.62], [-5.17, 9.21, 24.83], [-2.52, 10.55, 25.11], [-4.33, 5.46, 49.25], [-3.65, 2.12, 48.81], [-5.01, 1.08, 46.85], [-8.83, 5.43, 46.85], [-6.31, -5.45, 46.82], [-6.22, 5.19, 46.81], [-3.67, 2.13, 44.86], [-6.91, 3.27, 44.0], [-4.3, 5.52, 44.01], [-7.56, 6.64, 43.17], [-8.87, 5.52, 41.2], [-4.95, 1.01, 41.21], [-4.97, 3.64, 41.21], [-2.34, 0.63, 41.2], [-7.56, 6.65, 39.24], [-4.31, 5.52, 38.4], [-6.91, 3.26, 38.41], [-3.66, 2.13, 37.57], [-4.97, 1.01, 35.6], [-2.35, 3.26, 35.61], [-6.27, -5.38, 35.6], [-6.25, 5.14, 35.6], [-3.66, 2.14, 33.64], [-6.91, 3.27, 32.8], [-4.3, 5.52, 32.8], [-7.6, 6.62, 31.95], [-8.87, 5.56, 29.94], [-5.03, 1.03, 30.21], [-4.93, 3.64, 30.11], [-2.44, 0.61, 30.09], [-7.62, 6.86, 27.99], [-6.72, 4.11, 27.06], [-3.03, -1.3, 49.25], [-4.95, 8.88, 48.81], [-6.31, 7.84, 46.85], [-7.53, -1.33, 46.85], [-7.61, 1.31, 46.82], [-4.92, -1.57, 46.81], [-4.97, 8.9, 44.86], [-5.61, -3.5, 44.0], [-3.0, -1.25, 44.01], [-6.26, -0.12, 43.17], [-7.57, -1.25, 41.2], [-6.25, 7.77, 41.21], [-3.67, -3.12, 41.21], [-3.64, 7.39, 41.2], [-6.26, -0.12, 39.24], [-3.01, -1.24, 38.4], [-5.6, -3.51, 38.41], [-4.96, 8.9, 37.57], [-6.27, 7.77, 35.6], [-3.65, 10.03, 35.61], [-7.58, 1.39, 35.6], [-4.94, -1.63, 35.6], [-4.96, 8.9, 33.64], [-5.61, -3.5, 32.8], [-3.0, -1.25, 32.8], [-6.32, -0.16, 32.14], [-7.49, -1.33, 30.09], [-6.3, 7.86, 30.06], [-3.68, -3.07, 30.06], [-3.72, 7.44, 29.97], [-6.13, -0.22, 28.21], [-6.29, -3.83, 26.82], [-9.54, 0.95, 49.25], [-8.86, -2.39, 48.81], [-10.21, -3.43, 46.85], [-3.62, 9.94, 46.85], [-1.1, -0.94, 46.82], [-11.43, 0.68, 46.81], [-8.87, -2.38, 44.86], [-1.7, 7.78, 44.0], [-9.51, 1.0, 44.01], [-2.35, 11.15, 43.17], [-3.66, 10.03, 41.2], [-10.16, -3.5, 41.21], [-10.18, -0.87, 41.21], [-7.55, -3.88, 41.2], [-2.35, 11.16, 39.24], [-9.52, 1.01, 38.4], [-1.7, 7.77, 38.41], [-8.86, -2.38, 37.57], [-10.17, -3.5, 35.6], [-7.55, -1.25, 35.61], [-1.07, -0.87, 35.6], [-11.45, 0.63, 35.6], [-8.86, -2.37, 33.64], [-1.7, 7.78, 32.8], [-9.51, 1.0, 32.8], [-2.27, 11.19, 32.01], [-3.72, 10.06, 30.17], [-10.16, -3.58, 30.07], [-10.1, -0.92, 30.03], [-7.57, -3.95, 29.97], [-2.45, 11.18, 28.15], [-11.71, -0.69, 27.46], [-8.24, -5.81, 49.25], [-10.16, 4.37, 48.81], [-11.52, 3.33, 46.85], [-2.32, 3.18, 46.85], [-2.4, 5.82, 46.82], [-10.13, -6.08, 46.81], [-10.18, 4.38, 44.86], [-0.4, 1.01, 44.0], [-8.21, -5.76, 44.01], [-1.05, 4.39, 43.17], [-2.36, 3.26, 41.2], [-11.46, 3.26, 41.21], [-8.88, -7.64, 41.21], [-8.85, 2.88, 41.2], [-1.05, 4.39, 39.24], [-8.21, -5.75, 38.4], [-0.4, 1.0, 38.41], [-10.17, 4.39, 37.57], [-11.48, 3.26, 35.6], [-8.86, 5.52, 35.61], [-2.37, 5.9, 35.6], [-10.15, -6.14, 35.6], [-10.17, 4.39, 33.64], [-0.4, 1.01, 32.8], [-8.21, -5.76, 32.8], [-1.01, 4.41, 32.12], [-2.35, 3.23, 30.23], [-11.38, 3.26, 30.02], [-11.46, 5.87, 29.78], [-8.8, 2.95, 29.72], [-1.15, 4.33, 28.21], [-0.56, 0.65, 27.23]], "largest_force_eV_per_A": 0.07}, "notes_on_the_results": {"warnings": ["TlInSe₂'s bare levels, and so the dipole, are those of its partly filled plane, and may be far from a real surface's. So may the line-up, where the crystals hardly bond.", "The joined cell has rearranged, moving an atom of K in K₂S by 2.3 Å, and another search could end elsewhere.", "The comparison with measurements had no search of the whole zone, and took every spin–orbit shift from r²SCAN, so it doesn't test how the edges of TlInSe₂ are found here."]}, "run_times": ["structure search with the learned potential PET-MAD and D3 (233 atoms): 330 s on 16 vCPUs (Intel Xeon).", "r²SCAN+rVV10 potentials and edges of a bulk crystal in our DFT code, 2 runs (3 to 8 atoms): 6 to 11 s each on 16 vCPUs (AMD EPYC).", "HSE06 band edges of a bulk crystal in our DFT code, 2 runs (3 to 8 atoms): 8 to 34 s each on 16 vCPUs (AMD EPYC, Intel Xeon).", "r²SCAN+rVV10 relaxation of a slab in our DFT code, 3 runs (105 to 233 atoms): 88 to 1,764 s each on 16 vCPUs (Intel Xeon).", "r²SCAN+rVV10 single point of a slab in our DFT code, 3 runs (105 to 233 atoms): 64 to 526 s each on 16 vCPUs (Intel Xeon).", "HSE06 band edges of K₂S, at listed points and over the zone, in our DFT code (3 atoms): 11 s on 16 vCPUs (AMD EPYC).", "HSE06 band edges of TlInSe₂, at listed points and over the zone, in our DFT code (8 atoms): 14 s on 16 vCPUs (AMD EPYC).", "HSE06 band edges of TlInSe₂ over the zone, without and with spin–orbit coupling, each started from r²SCAN, in our DFT code (8 atoms): 82 s on 16 vCPUs (Intel Xeon)."]}